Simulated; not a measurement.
{"material": "Cmc2₁ Cs₂Se₃(010) on P-4m2 InGaP₂(001) [zincblende (100)]", "family": "junctions of semiconductors and insulators", "design": {"substrate": "InGaP2", "film": "Cs2Se3", "fit": 1}, "method": "One abrupt interface between two stoichiometric slabs in vacuum, at 0 K, with the film strained to the substrate. Indices are on the axes of each space group's standard setting. Each crystal was relaxed beforehand in r²SCAN+rVV10 in VASP. The learned potential PET-MAD ranked its faces and endings, and with D3 chose the arrangement, and but for magnetic metals and some other magnets set the film's thinning and inner displacements and each slab's far face, which DFT holds as they are. r²SCAN+rVV10 in our DFT code (PAW, 480 eV, dipole correction) relaxed up to 6 Å on each side of the interface, and the same atoms of each slab alone, for up to three pairs of endings. The values are those of the pair with the highest work of separation less the cost of its two cuts, which is the potential's less what the bare slabs gain in DFT. Band edges are those of the unstrained bulk crystals in HSE06, plus any spin–orbit shift from r²SCAN in VASP, lined up by the atoms' potentials in each slab's middle, and followed to the interface along any field there.", "check_against_measurements": {"summary": "The valence offsets were compared with published measurements on 103 pairs, whatever face was measured, and the conduction offsets on 40, many of them derived from measured gaps. They were 0.91 and 0.93 eV off (root mean square). Half of the valence offsets were within 0.38 eV, but 19 missed by over 1 eV, and the worst by 3.9 eV. Sorted afterwards, those with a face that is said to be made neutral by a partly filled plane, or with a warning of a field, did no better than predicting no change, and those with a gap of over 6 eV were about 1.2 eV off. The work and the dipole are unchecked. About a fifth of the library was added after this comparison: most of its magnets, ordered alloys and semimetals, every crystal of over 24 atoms, and those with Pr, Nd or a noble gas.", "properties": {"valence offset": {"bar": "missed, with a mean error in a change of 0.92 eV, against a bar of 0.35 and 1.76 for predicting no change", "least_change_taken_as_resolved": "0.95 eV"}, "conduction offset": {"bar": "missed, with a mean error in a change of 0.70 eV, against a bar of 0.35 and 1.42 for predicting no change", "least_change_taken_as_resolved": "0.95 eV"}}}, "warnings": ["Under this face, InGaP₂'s ordered cell has planes with unlike shares of In and Ga, where a random alloy's are alike. So its bare levels and the values belong to this ordering and ending, and needn't be the alloy's.", "InGaP₂ is a small ordered cell, which stands for a crystal whose mixed atoms are usually disordered. Its gap and band edges may differ from a random one's by a few tenths of an eV.", "Nothing tests how far the two crystals would react in time, or whether this interface could be grown. Other faces, endings or oxygen contents can give very different values."], "caution": "Some of these results are doubtful; see the notes after them.", "substrate": {"formula": "InGaP2", "space_group": "P-4m2", "lattice_lengths_A": [3.985, 3.985, 5.709], "face": "(001)", "cells_in_the_ending": 2, "outer_planes_before_relaxing": "Ga, P₂ at 1.3 Å, In₂ at 2.9 Å", "on_the_relaxed_bare_face": "each element's outermost atom lies at a depth of 0.0 Å for Ga, 0.1 Å for P and 1.7 Å for In", "hse06_gap_eV": 1.78, "r2scan_rvv10_gap_without_spin_orbit_coupling_eV": 1.39, "spin_orbit_coupling_included": true, "bare_ionisation_energy_eV": 5.33, "bare_electron_affinity_eV": 3.55}, "film": {"formula": "Cs2Se3", "space_group": "Cmc2_1", "lattice_lengths_A": [7.955, 11.486, 8.168], "face": "(010)", "cells_in_the_ending": 1, "outer_planes_before_relaxing": "Cs₂, Se₂ at 1.1 Å, Se at 1.6 Å, Se at 2.4 Å", "on_the_relaxed_bare_face": "each element's outermost atom lies at a depth of 0.0 Å for Cs and 0.9 Å for Se", "note": "The lattice lengths are the unstrained crystal's, and the bare levels the strained film's.", "hse06_gap_eV": 1.64, "r2scan_rvv10_gap_without_spin_orbit_coupling_eV": 1.02, "spin_orbit_coupling_included": true, "bare_ionisation_energy_eV": 3.45, "bare_electron_affinity_eV": 1.81}, "fit": "1 cell of Cs₂Se₃(010) on 4 of InGaP₂(001), with [001] along [010], in 63.5 Å² and 104 atoms; the film is strained by +0.2% and −2.4% in the plane and +0.8% along its normal", "values": {"valence_offset_eV": -1.24, "conduction_offset_eV": -1.38, "work_of_separation_J_per_m2": 0.51, "shortest_distance_across_A": 2.52, "interface_dipole_eV": -3.12, "alignment": "staggered (type II), with the lower conduction edge in Cs₂Se₃ and the higher valence edge in InGaP₂"}, "standard_errors": {"work_of_separation_J_per_m2": 0.03, "valence_offset_eV": 0.2, "conduction_offset_eV": 0.2, "interface_dipole_eV": 0.33, "shortest_distance_across_A": 0.11}, "definitions": {"valence_offset_eV": "The film's valence edge less the substrate's.", "conduction_offset_eV": "The film's conduction edge less the substrate's.", "work_of_separation_J_per_m2": "The energy to part the interface into two relaxed slabs, with the film still strained.", "shortest_distance_across_A": "The shortest distance between an atom of the substrate and one of the film.", "interface_dipole_eV": "How far joining raises the film's levels against the substrate's, from where a common vacuum level puts them.", "standard_errors": "Rough allowances for tied endings, a field in a slab, charge in r²SCAN's bands or a semimetal's gap on the k-mesh. They aren't statistical, and leave out the method's own error."}, "search": ["the learned potential PET-MAD, with D3's dispersion, relaxed 32 placings of 2 pairs of endings, and has a work of separation of 0.58 J/m² for this one", "InGaP₂(001) is made neutral by a partly filled outer plane, and ends, before relaxing and in 2 cells of its face, in Ga, P₂ at 1.3 Å, In₂ at 2.9 Å", "Cs₂Se₃ ends, before relaxing and in one cell of its face, in Cs₂, Se₂ at 1.1 Å, Se at 1.6 Å, Se at 2.4 Å", "InGaP₂'s indices are on its ordered cell's axes, and its (001) is the (100) face of its parent zincblende"], "other_endings": ["in the same DFT with InGaP₂ ending in In, P₂ at 1.5 Å, Ga₂ at 2.9 Å, which ranks 0.01 J/m² behind: valence offset −1.15 eV, conduction offset −1.29 eV, dipole −2.59 eV and work of separation 0.58 J/m², with a bare ionisation energy of 4.90 eV for InGaP₂ and Se–In nearest across (its joined cell's furthest atom, of In, moved 0.89 Å; less sure, for charge in r²SCAN's own bands)", "another pair of endings ties with the first, in this ranking or in the potential's alone, so its values could have come first"], "bonding": "shortest distance across 2.52 Å (Se–Ga, the film's atom first); contacts within 1.17 times their covalent radii and 0.7 Å of both atoms' shortest: Se–Ga 3.1 per nm² at 2.52–2.61 Å, Cs–P 6.3 per nm² at 3.27–3.79 Å", "structure": {"cell_A": [[0.0, 7.969, 0.0], [-7.969, 0.0, 0.0], [0.0, 0.0, 57.6]], "symbols": "Ga P P In In P P Ga Ga P P In In P P Ga Ga P P In In P P Ga Ga P P In In P P Ga Ga P P In In P P Ga Ga P P In In P P Ga Ga P P In In P P Ga Ga P P In In P P Ga Cs Cs Se Se Se Se Se Se Cs Cs Cs Cs Se Se Se Se Se Se Cs Cs Cs Cs Se Se Se Se Se Se Cs Cs Cs Cs Se Se Se Se Se Se Cs Cs", "substrate_atoms": 64, "positions_from_the_learned_potential_A": [[-1.99, 5.98, 6.53], [-5.98, 4.18, 6.62], [-1.99, 3.79, 6.62], [-0.0, 7.97, 8.26], [-0.0, 3.98, 8.26], [-7.97, 5.97, 9.82], [-0.0, 1.99, 9.82], [-1.99, 5.98, 11.12], [-1.99, 1.99, 11.12], [-5.98, 3.98, 12.42], [-1.99, 3.98, 12.42], [0.0, 0.0, 13.97], [0.0, 3.98, 13.97], [0.0, 5.98, 15.52], [0.0, 1.99, 15.52], [-1.99, 5.98, 16.83], [-1.99, 1.99, 16.83], [-5.98, 3.98, 18.13], [-1.99, 3.98, 18.13], [0.0, 0.0, 19.68], [0.0, 3.98, 19.68], [0.0, 5.98, 21.23], [0.0, 1.99, 21.23], [-1.99, 5.98, 22.54], [-1.99, 1.99, 22.54], [-5.98, 3.98, 23.83], [-1.97, 3.99, 23.84], [-0.03, 7.86, 25.4], [-7.94, 3.99, 25.44], [-0.02, 5.94, 27.14], [-7.91, 1.91, 26.91], [-2.07, 1.64, 27.55], [-5.98, 1.99, 6.53], [-1.99, 0.19, 6.62], [-5.98, 7.78, 6.62], [-3.99, 3.98, 8.26], [-3.99, 7.97, 8.26], [-3.98, 1.99, 9.82], [-3.99, 5.97, 9.82], [-5.98, 1.99, 11.12], [-5.98, 5.98, 11.12], [-1.99, 0.0, 12.42], [-5.98, 0.0, 12.42], [-3.98, 3.98, 13.97], [-3.98, 0.0, 13.97], [-3.98, 1.99, 15.52], [-3.98, 5.98, 15.52], [-5.98, 1.99, 16.83], [-5.98, 5.98, 16.83], [-1.99, 0.0, 18.13], [-5.98, 0.0, 18.13], [-3.98, 3.98, 19.68], [-3.98, 0.0, 19.68], [-3.98, 1.99, 21.23], [-3.98, 5.98, 21.23], [-5.98, 1.99, 22.54], [-5.98, 5.98, 22.54], [-2.0, 7.96, 23.81], [-6.01, 7.97, 23.81], [-3.97, 4.01, 25.38], [-4.01, 0.06, 25.34], [-4.22, 2.03, 26.99], [-3.71, 6.04, 26.88], [-5.81, 6.33, 27.65], [-7.03, 6.57, 51.07], [-3.05, 1.09, 50.98], [-4.94, 3.95, 50.12], [-1.15, 3.93, 50.12], [-3.04, 5.32, 49.68], [-7.03, 1.34, 48.75], [-5.13, 7.94, 48.26], [-0.97, 7.94, 48.27], [-7.02, 4.92, 47.34], [-3.05, 2.78, 47.15], [-3.04, 6.72, 45.41], [-7.03, 0.94, 45.17], [-0.94, 3.95, 44.34], [-5.14, 3.95, 44.34], [-7.03, 5.32, 43.83], [-3.04, 1.33, 42.94], [-1.16, 7.93, 42.42], [-4.93, 7.93, 42.42], [-3.04, 4.93, 41.59], [-7.03, 2.74, 41.35], [-7.03, 6.72, 39.62], [-3.04, 0.94, 39.38], [-4.93, 3.95, 38.55], [-1.16, 3.95, 38.55], [-3.04, 5.32, 38.04], [-7.03, 1.33, 37.15], [-5.14, 7.93, 36.63], [-0.94, 7.93, 36.63], [-7.03, 4.93, 35.8], [-3.04, 2.74, 35.56], [-2.92, 6.72, 33.87], [-6.87, 0.83, 33.49], [-1.03, 3.71, 32.91], [-5.14, 4.13, 32.8], [-7.24, 5.17, 32.26], [-3.93, 0.64, 30.74], [-1.81, 0.46, 29.71], [-5.73, 7.12, 30.03], [-2.55, 4.74, 29.82], [-6.51, 2.88, 29.74]], "relaxed_positions_A": [[-1.99, 5.98, 6.53], [-5.98, 4.18, 6.62], [-1.99, 3.79, 6.62], [-0.0, 7.97, 8.26], [-0.0, 3.98, 8.26], [-7.97, 5.97, 9.82], [-0.0, 1.99, 9.82], [-1.99, 5.98, 11.12], [-1.99, 1.99, 11.12], [-5.98, 3.98, 12.42], [-1.99, 3.98, 12.42], [0.0, 0.0, 13.97], [0.0, 3.98, 13.97], [0.0, 5.98, 15.52], [0.0, 1.99, 15.52], [-1.99, 5.98, 16.83], [-1.99, 1.99, 16.83], [-5.98, 3.98, 18.13], [-1.99, 3.98, 18.13], [0.0, 0.0, 19.68], [0.0, 3.98, 19.68], [0.0, 5.98, 21.23], [0.0, 1.99, 21.23], [-1.99, 5.98, 22.54], [-1.99, 1.99, 22.54], [-5.98, 3.99, 23.85], [-1.97, 3.99, 23.86], [-0.02, 7.85, 25.41], [-7.95, 3.98, 25.45], [-0.05, 5.94, 27.16], [-7.89, 1.9, 26.93], [-2.06, 1.61, 27.55], [-5.98, 1.99, 6.53], [-1.99, 0.19, 6.62], [-5.98, 7.78, 6.62], [-3.99, 3.98, 8.26], [-3.99, 7.97, 8.26], [-3.98, 1.99, 9.82], [-3.99, 5.97, 9.82], [-5.98, 1.99, 11.12], [-5.98, 5.98, 11.12], [-1.99, 0.0, 12.42], [-5.98, 0.0, 12.42], [-3.98, 3.98, 13.97], [-3.98, 0.0, 13.97], [-3.98, 1.99, 15.52], [-3.98, 5.98, 15.52], [-5.98, 1.99, 16.83], [-5.98, 5.98, 16.83], [-1.99, 0.0, 18.13], [-5.98, 0.0, 18.13], [-3.98, 3.98, 19.68], [-3.98, 0.0, 19.68], [-3.98, 1.99, 21.23], [-3.98, 5.98, 21.23], [-5.98, 1.99, 22.54], [-5.98, 5.98, 22.54], [-2.0, 7.96, 23.83], [-6.01, 7.96, 23.84], [-3.97, 4.0, 25.4], [-4.01, 0.07, 25.36], [-4.21, 2.03, 27.03], [-3.71, 6.04, 26.93], [-5.83, 6.34, 27.6], [-7.08, 6.59, 51.01], [-3.09, 1.11, 50.92], [-4.98, 3.96, 50.07], [-1.2, 3.95, 50.06], [-3.09, 5.33, 49.63], [-7.08, 1.36, 48.69], [-5.17, 7.95, 48.21], [-1.01, 7.95, 48.22], [-7.07, 4.93, 47.29], [-3.09, 2.79, 47.1], [-3.09, 6.74, 45.36], [-7.07, 0.96, 45.12], [-0.99, 3.96, 44.29], [-5.19, 3.96, 44.29], [-7.07, 5.33, 43.77], [-3.09, 1.34, 42.89], [-1.2, 7.95, 42.37], [-4.97, 7.95, 42.37], [-3.09, 4.94, 41.54], [-7.07, 2.75, 41.3], [-7.07, 6.74, 39.57], [-3.09, 0.96, 39.33], [-4.97, 3.96, 38.5], [-1.2, 3.96, 38.5], [-3.09, 5.33, 37.98], [-7.07, 1.34, 37.1], [-5.19, 7.95, 36.58], [-0.99, 7.95, 36.58], [-7.07, 4.94, 35.75], [-3.09, 2.75, 35.51], [-2.98, 6.77, 33.73], [-6.96, 0.86, 33.37], [-1.02, 3.81, 32.95], [-5.15, 4.07, 32.81], [-7.17, 5.18, 32.23], [-3.94, 0.73, 30.75], [-1.82, 0.39, 29.75], [-5.71, 7.21, 30.05], [-2.49, 4.71, 29.79], [-6.42, 2.97, 29.65]], "largest_force_eV_per_A": 0.027}, "notes_on_the_results": {"warnings": ["InGaP₂'s bare levels, and so the dipole, are those of its partly filled plane, and may be far from a real surface's. So may the line-up, where the crystals hardly bond.", "In r²SCAN's narrower gaps the two crystals' bands overlap, so charge that passes between them may make the offsets too small.", "The joined cell has rearranged, moving an atom of Se in Cs₂Se₃ by 1.3 Å, and another search could end elsewhere."]}, "run_times": ["structure search with the learned potential PET-MAD and D3 (104 atoms): 228 s on 16 vCPUs (AMD EPYC).", "r²SCAN+rVV10 potentials and edges of a bulk crystal in our DFT code, 2 runs (4 to 10 atoms): 5 to 11 s each on 16 vCPUs (AMD EPYC, Intel Xeon).", "HSE06 band edges of a bulk crystal in our DFT code, 2 runs (4 to 10 atoms): 8 to 37 s each on 16 vCPUs (AMD EPYC, Intel Xeon).", "r²SCAN+rVV10 relaxation of a slab in our DFT code, 5 runs (40 to 104 atoms): 38 to 209 s each on 16 vCPUs (AMD EPYC).", "r²SCAN+rVV10 single point of a slab in our DFT code, 5 runs (40 to 104 atoms): 39 to 224 s each on 16 vCPUs (AMD EPYC, Intel Xeon)."]}